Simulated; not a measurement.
{"material": "C2/c SrSiO₃(10-1) on Pnma MgB₄(100)", "family": "junctions of semiconductors and insulators", "design": {"substrate": "MgB4", "film": "SrSiO3", "fit": 1}, "method": "One abrupt interface between two stoichiometric slabs in vacuum, at 0 K, with the film strained to the substrate. Indices are on the axes of each space group's standard setting. Each crystal was relaxed beforehand in r²SCAN+rVV10 in VASP. The learned potential PET-MAD ranked its faces and endings, and with D3 chose the arrangement, and but for magnetic metals and some other magnets set the film's thinning and inner displacements and each slab's far face, which DFT holds as they are. r²SCAN+rVV10 in our DFT code (PAW, 480 eV, dipole correction) relaxed up to 6 Å on each side of the interface, and the same atoms of each slab alone, for up to three pairs of endings. The values are those of the pair with the highest work of separation less the cost of its two cuts, which is the potential's less what the bare slabs gain in DFT. Band edges are those of the unstrained bulk crystals in HSE06, plus any spin–orbit shift, lined up by the atoms' potentials in each slab's middle, and followed to the interface along any field there. The spin–orbit shifts of SrSiO₃ are from r²SCAN in VASP. A bare slab's levels follow its field only until a band edge reaches the Fermi level, but the dipole follows it all the way, as the joined cell's levels do.", "check_against_measurements": {"summary": "The valence offsets were compared with published measurements on 103 pairs, whatever face was measured, and the conduction offsets on 40, many of them derived from measured gaps. They were 0.91 and 0.93 eV off (root mean square). Half of the valence offsets were within 0.38 eV, but 19 missed by over 1 eV, and the worst by 3.9 eV. Sorted afterwards, those with a face that is said to be made neutral by a partly filled plane, or with a warning of a field, did no better than predicting no change, and those with a gap of over 6 eV were about 1.2 eV off. The work and the dipole are unchecked. About a fifth of the library was added after this comparison: most of its magnets, ordered alloys and semimetals, every crystal of over 24 atoms, and those with Pr, Nd or a noble gas.", "properties": {"valence offset": {"bar": "missed, with a mean error in a change of 0.92 eV, against a bar of 0.35 and 1.76 for predicting no change", "least_change_taken_as_resolved": "0.95 eV"}, "conduction offset": {"bar": "missed, with a mean error in a change of 0.70 eV, against a bar of 0.35 and 1.42 for predicting no change", "least_change_taken_as_resolved": "0.95 eV"}}}, "warnings": ["Only those faces of SrSiO₃ that have small cells were tried, so it may have one of lower energy.", "Nothing tests how far the two crystals would react in time, or whether this interface could be grown. Other faces, endings or oxygen contents can give very different values."], "caution": "Some of these results are doubtful; see the notes after them.", "substrate": {"formula": "MgB4", "space_group": "Pnma", "lattice_lengths_A": [5.467, 4.377, 7.393], "face": "(100)", "cells_in_the_ending": 1, "outer_planes_before_relaxing": "MgB, B₂ at 0.5 Å, B at 1.0 Å, B at 1.3 Å", "on_the_relaxed_bare_face": "each element's outermost atom lies at a depth of 0.0 Å for B and 0.0 Å for Mg", "hse06_gap_eV": 0.66, "r2scan_rvv10_gap_without_spin_orbit_coupling_eV": 0.44, "spin_orbit_coupling_included": false, "bare_ionisation_energy_eV": null, "bare_electron_affinity_eV": null}, "film": {"formula": "SrSiO3", "space_group": "C2/c", "lattice_lengths_A": [12.29, 7.119, 10.878], "face": "(10-1)", "cells_in_the_ending": 1, "outer_planes_before_relaxing": "O₂, Sr₂ at 1.0 Å, Si₂O₂ at 1.5 Å, O₄ at 1.7 Å", "on_the_relaxed_bare_face": "each element's outermost atom lies at a depth of 0.0 Å for O, 1.0 Å for Sr and 1.2 Å for Si", "note": "The lattice lengths are the unstrained crystal's, and the bare levels the strained film's.", "hse06_gap_eV": 6.45, "r2scan_rvv10_gap_without_spin_orbit_coupling_eV": 5.24, "spin_orbit_coupling_included": true, "bare_ionisation_energy_eV": 8.02, "bare_electron_affinity_eV": 1.57}, "fit": "1 cell of SrSiO₃(10-1) on 3 of MgB₄(100), with [010] along [001], in 97.1 Å² and 360 atoms; the film is strained by +3.8% and +0.3% in the plane and −1.3% along its normal", "values": {"valence_offset_eV": -5.66, "conduction_offset_eV": 0.14, "work_of_separation_J_per_m2": 0.73, "shortest_distance_across_A": 1.46, "interface_dipole_eV": -0.59, "alignment": "between types I and II, as the two conduction edges are nearly level"}, "standard_errors": {}, "definitions": {"valence_offset_eV": "The film's valence edge less the substrate's.", "conduction_offset_eV": "The film's conduction edge less the substrate's.", "work_of_separation_J_per_m2": "The energy to part the interface into two relaxed slabs, with the film still strained.", "shortest_distance_across_A": "The shortest distance between an atom of the substrate and one of the film.", "interface_dipole_eV": "How far joining raises the film's levels against the substrate's, from where a common vacuum level puts them."}, "search": ["the learned potential PET-MAD, with D3's dispersion, relaxed 32 placings, and has a work of separation of 0.93 J/m² for this one", "MgB₄ ends, before relaxing and in one cell of its face, in MgB, B₂ at 0.5 Å, B at 1.0 Å, B at 1.3 Å", "SrSiO₃ ends, before relaxing and in one cell of its face, in O₂, Sr₂ at 1.0 Å, Si₂O₂ at 1.5 Å, O₄ at 1.7 Å"], "other_endings": [], "bonding": "shortest distance across 1.46 Å (O–B, the film's atom first); contacts within 1.17 times their covalent radii and 0.7 Å of both atoms' shortest: O–B 1.0 per nm² at 1.46 Å, O–Mg 2.1 per nm² at 1.94–2.08 Å, Sr–B 4.1 per nm² at 2.81–3.14 Å", "structure": {"cell_A": [[0.0, 7.393, 0.0], [-13.132, 0.0, 0.0], [0.0, 0.0, 56.0]], "symbols": "Mg B B B B B B B B Mg Mg B B B B B B B B Mg Mg B B B B B B B B Mg Mg B B B B B B B B Mg Mg B B B B B B B B Mg Mg B B B B B B B B Mg Mg B B B B B B B B Mg Mg B B B B B B B B Mg Mg B B B B B B B B Mg Mg B B B B B B B B Mg Mg B B B B B B B B Mg Mg B B B B B B B B Mg Mg B B B B B B B B Mg Mg B B B B B B B B Mg Mg B B B B B B B B Mg Mg B B B B B B B B Mg Mg B B B B B B B B Mg Mg B B B B B B B B Mg Mg B B B B B B B B Mg Mg B B B B B B B B Mg Mg B B B B B B B B Mg Mg B B B B B B B B Mg Mg B B B B B B B B Mg Mg B B B B B B B B Mg O O Sr Sr Si Si O O O O O O Sr Sr Si Si O O O O O O O O Si Si Sr Sr O O O O Sr Sr Si Si O O O O O O Sr Sr Si Si O O O O O O O O Si Si Sr Sr O O O O Sr Sr Si Si O O O O O O Sr Sr Si Si O O O O O O O O Si Si Sr Sr O O O O Sr Sr Si Si O O O O O O Sr Sr Si Si O O O O O O O O Si Si Sr Sr O O", "substrate_atoms": 240, "positions_from_the_learned_potential_A": [[-7.66, 6.39, 7.54], [-7.66, 2.84, 7.55], [-8.48, 4.25, 7.58], [-6.85, 4.25, 7.58], [-7.66, 1.24, 8.04], [-5.48, 5.04, 8.01], [-4.64, 0.55, 8.8], [-6.3, 0.55, 8.8], [-5.47, 6.38, 9.09], [-5.47, 2.72, 8.76], [-7.66, 4.65, 9.85], [-7.66, 1.08, 9.86], [-8.5, 6.91, 10.17], [-6.82, 6.91, 10.17], [-7.66, 2.53, 10.73], [-5.47, 6.22, 10.94], [-4.64, 3.22, 11.45], [-6.31, 3.23, 11.45], [-5.47, 4.79, 11.91], [-5.47, 1.03, 11.95], [-7.66, 6.37, 12.44], [-7.66, 2.6, 12.48], [-8.5, 4.16, 12.93], [-6.82, 4.16, 12.93], [-7.66, 1.13, 13.4], [-5.47, 4.82, 13.73], [-4.63, 0.46, 14.2], [-6.31, 0.46, 14.2], [-5.47, 6.3, 14.65], [-5.47, 2.67, 14.69], [-7.66, 4.72, 15.18], [-7.66, 1.09, 15.22], [-8.5, 6.93, 15.66], [-6.82, 6.93, 15.66], [-7.66, 2.57, 16.14], [-5.47, 6.27, 16.46], [-4.63, 3.23, 16.94], [-6.31, 3.23, 16.94], [-5.47, 4.79, 17.38], [-5.47, 1.03, 17.42], [-7.66, 6.37, 17.91], [-7.66, 2.6, 17.95], [-8.5, 4.16, 18.4], [-6.82, 4.16, 18.4], [-7.66, 1.13, 18.87], [-5.47, 4.82, 19.19], [-4.63, 0.46, 19.67], [-6.31, 0.46, 19.67], [-5.47, 6.3, 20.11], [-5.47, 2.67, 20.16], [-7.66, 4.72, 20.64], [-7.66, 1.09, 20.69], [-8.5, 6.93, 21.13], [-6.82, 6.93, 21.13], [-7.66, 2.57, 21.61], [-5.47, 6.27, 21.93], [-4.63, 3.23, 22.4], [-6.31, 3.23, 22.4], [-5.47, 4.79, 22.85], [-5.47, 1.03, 22.89], [-7.67, 6.39, 23.48], [-7.65, 2.64, 23.45], [-8.49, 4.18, 23.88], [-6.82, 4.2, 23.87], [-7.65, 1.2, 24.41], [-5.47, 4.88, 24.61], [-4.62, 0.5, 25.19], [-6.31, 0.49, 25.17], [-5.46, 6.33, 25.51], [-5.56, 2.73, 25.39], [-7.68, 4.72, 26.55], [-7.65, 1.06, 26.26], [-8.5, 6.91, 26.58], [-6.83, 6.88, 26.56], [-7.64, 2.43, 27.34], [-5.48, 6.18, 27.31], [-4.69, 3.16, 27.54], [-6.23, 3.22, 27.65], [-5.4, 4.71, 28.12], [-5.5, 1.07, 27.79], [-3.28, 6.39, 7.54], [-3.29, 2.84, 7.55], [-4.1, 4.25, 7.58], [-2.47, 4.25, 7.58], [-3.28, 1.24, 8.04], [-1.1, 5.04, 8.01], [-0.26, 0.55, 8.8], [-1.93, 0.55, 8.8], [-1.1, 6.38, 9.09], [-1.1, 2.72, 8.76], [-3.28, 4.65, 9.85], [-3.28, 1.08, 9.86], [-4.12, 6.91, 10.17], [-2.44, 6.91, 10.17], [-3.28, 2.53, 10.73], [-1.1, 6.22, 10.94], [-0.26, 3.22, 11.45], [-1.93, 3.23, 11.45], [-1.09, 4.79, 11.91], [-1.09, 1.03, 11.95], [-3.28, 6.37, 12.44], [-3.28, 2.6, 12.48], [-4.12, 4.16, 12.93], [-2.44, 4.16, 12.93], [-3.28, 1.13, 13.4], [-1.09, 4.82, 13.73], [-0.25, 0.46, 14.2], [-1.93, 0.46, 14.2], [-1.09, 6.3, 14.65], [-1.09, 2.67, 14.69], [-3.28, 4.72, 15.18], [-3.28, 1.09, 15.22], [-4.12, 6.93, 15.66], [-2.44, 6.93, 15.66], [-3.28, 2.57, 16.14], [-1.09, 6.27, 16.46], [-0.25, 3.23, 16.94], [-1.93, 3.23, 16.94], [-1.09, 4.79, 17.38], [-1.09, 1.03, 17.42], [-3.28, 6.37, 17.91], [-3.28, 2.6, 17.95], [-4.12, 4.16, 18.4], [-2.44, 4.16, 18.4], [-3.28, 1.13, 18.87], [-1.09, 4.82, 19.19], [-0.25, 0.46, 19.67], [-1.93, 0.46, 19.67], [-1.09, 6.3, 20.11], [-1.09, 2.67, 20.16], [-3.28, 4.72, 20.64], [-3.28, 1.09, 20.69], [-4.12, 6.93, 21.13], [-2.44, 6.93, 21.13], [-3.28, 2.57, 21.61], [-1.09, 6.27, 21.93], [-0.25, 3.23, 22.4], [-1.93, 3.23, 22.4], [-1.09, 4.79, 22.85], [-1.09, 1.03, 22.89], [-3.27, 6.39, 23.46], [-3.28, 2.62, 23.45], [-4.12, 4.18, 23.87], [-2.45, 4.16, 23.88], [-3.28, 1.18, 24.41], [-1.1, 4.84, 24.63], [-0.26, 0.47, 25.16], [-1.94, 0.48, 25.17], [-1.12, 6.3, 25.51], [-1.06, 2.69, 25.62], [-3.26, 4.67, 26.4], [-3.26, 1.04, 26.26], [-4.12, 6.88, 26.59], [-2.44, 6.9, 26.62], [-3.28, 2.41, 27.31], [-1.1, 6.15, 27.33], [-0.3, 3.17, 27.84], [-1.92, 3.15, 27.89], [-1.13, 4.57, 27.9], [-0.82, 0.91, 28.21], [-12.03, 6.39, 7.54], [-12.04, 2.84, 7.55], [-12.85, 4.25, 7.58], [-11.23, 4.25, 7.58], [-12.04, 1.24, 8.04], [-9.85, 5.04, 8.01], [-9.02, 0.55, 8.8], [-10.68, 0.55, 8.8], [-9.85, 6.38, 9.09], [-9.85, 2.72, 8.76], [-12.04, 4.65, 9.85], [-12.04, 1.08, 9.86], [-12.88, 6.91, 10.17], [-11.2, 6.91, 10.17], [-12.04, 2.53, 10.73], [-9.85, 6.22, 10.94], [-9.02, 3.22, 11.45], [-10.68, 3.23, 11.45], [-9.85, 4.79, 11.91], [-9.85, 1.03, 11.95], [-12.04, 6.37, 12.44], [-12.04, 2.6, 12.48], [-12.88, 4.16, 12.93], [-11.2, 4.16, 12.93], [-12.04, 1.13, 13.4], [-9.85, 4.82, 13.73], [-9.01, 0.46, 14.2], [-10.69, 0.46, 14.2], [-9.85, 6.3, 14.65], [-9.85, 2.67, 14.69], [-12.04, 4.72, 15.18], [-12.04, 1.09, 15.22], [-12.88, 6.93, 15.66], [-11.2, 6.93, 15.66], [-12.04, 2.57, 16.14], [-9.85, 6.27, 16.46], [-9.01, 3.23, 16.94], [-10.69, 3.23, 16.94], [-9.85, 4.79, 17.38], [-9.85, 1.03, 17.42], [-12.04, 6.37, 17.91], [-12.04, 2.6, 17.95], [-12.88, 4.16, 18.4], [-11.2, 4.16, 18.4], [-12.04, 1.13, 18.87], [-9.85, 4.82, 19.19], [-9.01, 0.46, 19.67], [-10.69, 0.46, 19.67], [-9.85, 6.3, 20.11], [-9.85, 2.67, 20.16], [-12.04, 4.72, 20.64], [-12.04, 1.09, 20.69], [-12.88, 6.93, 21.13], [-11.2, 6.93, 21.13], [-12.04, 2.57, 21.61], [-9.85, 6.27, 21.93], [-9.01, 3.23, 22.4], [-10.69, 3.23, 22.4], [-9.85, 4.79, 22.85], [-9.85, 1.03, 22.89], [-12.03, 6.37, 23.49], [-12.04, 2.63, 23.45], [-12.87, 4.17, 23.89], [-11.2, 4.17, 23.89], [-12.05, 1.18, 24.4], [-9.84, 4.88, 24.6], [-9.01, 0.52, 25.17], [-10.69, 0.5, 25.16], [-9.83, 6.34, 25.46], [-9.87, 2.74, 25.54], [-12.08, 4.69, 26.62], [-12.05, 1.01, 26.27], [-12.87, 6.84, 26.55], [-11.2, 6.84, 26.5], [-12.07, 2.4, 27.31], [-9.84, 6.15, 27.25], [-9.05, 3.15, 27.8], [-10.67, 3.18, 27.75], [-9.86, 4.55, 27.74], [-10.08, 0.96, 28.03], [-5.84, 1.34, 48.46], [-12.41, 3.17, 48.45], [-1.14, 2.02, 47.44], [-7.71, 2.5, 47.45], [-4.99, 0.77, 47.27], [-11.56, 3.74, 47.26], [-11.62, 5.41, 47.06], [-5.05, 6.5, 47.06], [-7.08, 4.67, 46.84], [-0.52, 7.24, 46.84], [-3.45, 1.13, 46.96], [-10.01, 3.39, 46.96], [-9.23, 5.8, 45.97], [-2.67, 6.11, 45.97], [-12.48, 6.46, 46.1], [-5.91, 5.45, 46.1], [-12.39, 3.15, 45.89], [-5.82, 1.37, 45.89], [-1.8, 3.47, 45.35], [-8.36, 1.05, 45.36], [-11.37, 7.24, 45.24], [-4.8, 4.67, 45.24], [-6.74, 6.42, 45.01], [-0.18, 5.49, 45.01], [-0.32, 3.84, 44.82], [-6.89, 0.68, 44.82], [-3.94, 2.44, 44.58], [-10.51, 2.07, 44.58], [-9.73, 4.74, 43.91], [-3.16, 7.2, 43.93], [-12.91, 3.51, 43.37], [-6.34, 1.02, 43.37], [-5.39, 5.86, 42.83], [-11.94, 6.05, 42.82], [-9.01, 4.39, 42.54], [-2.44, 0.13, 42.54], [-2.55, 1.79, 42.34], [-9.14, 2.73, 42.35], [-11.05, 0.94, 42.22], [-4.48, 3.59, 42.21], [-7.5, 4.76, 42.17], [-0.95, 7.1, 42.17], [-0.11, 2.26, 41.33], [-6.68, 2.26, 41.33], [-3.39, 2.83, 41.33], [-9.96, 1.69, 41.33], [-3.41, 6.86, 41.34], [-9.95, 5.04, 41.32], [-5.85, 7.15, 40.48], [-12.4, 4.81, 40.49], [-2.3, 3.58, 40.44], [-8.87, 0.93, 40.45], [-10.8, 2.72, 40.31], [-4.22, 1.79, 40.31], [-4.34, 0.13, 40.12], [-10.91, 4.39, 40.11], [-7.97, 6.05, 39.83], [-1.42, 5.85, 39.84], [-0.52, 1.07, 39.21], [-7.07, 3.49, 39.24], [-3.61, 7.15, 38.75], [-10.19, 4.72, 38.73], [-9.3, 2.16, 38.14], [-2.72, 2.35, 38.13], [-12.92, 0.69, 37.85], [-6.35, 3.82, 37.85], [-6.46, 5.49, 37.65], [-13.05, 6.42, 37.66], [-1.83, 4.63, 37.52], [-8.39, 7.29, 37.52], [-11.41, 1.06, 37.48], [-4.86, 3.4, 37.47], [-4.02, 5.95, 36.64], [-10.59, 5.95, 36.64], [-7.3, 6.52, 36.64], [-0.74, 5.39, 36.64], [-7.32, 3.17, 36.65], [-0.73, 1.35, 36.63], [-9.76, 3.45, 35.79], [-3.18, 1.11, 35.8], [-6.21, 7.27, 35.75], [-12.78, 4.63, 35.76], [-1.58, 6.42, 35.62], [-8.13, 5.49, 35.61], [-8.25, 3.83, 35.43], [-1.69, 0.69, 35.42], [-11.88, 2.37, 35.24], [-5.3, 2.16, 35.18], [-4.28, 4.74, 34.5], [-11.05, 7.01, 34.44], [-7.52, 3.48, 34.05], [-1.01, 1.0, 34.01], [-0.13, 5.8, 33.57], [-6.77, 6.12, 33.41], [-3.73, 4.38, 33.06], [-10.49, 0.1, 33.04], [-10.53, 1.77, 33.02], [-3.86, 2.72, 32.88], [-5.82, 0.92, 32.76], [-12.42, 3.62, 32.99], [-2.27, 4.77, 32.47], [-9.03, 7.11, 32.47], [-8.07, 2.37, 32.03], [-1.44, 2.25, 32.0], [-11.3, 2.93, 32.09], [-4.71, 1.65, 31.88], [-11.71, 7.03, 31.95], [-4.83, 5.02, 31.99], [-0.48, 0.19, 30.09], [-7.25, 4.72, 31.07], [-10.11, 3.74, 31.45], [-3.56, 0.84, 31.12], [-5.6, 2.68, 30.91], [-12.2, 2.07, 31.01], [-12.09, 0.49, 30.56], [-5.74, 4.32, 30.8], [-2.79, 6.13, 30.18], [-9.4, 5.67, 30.34], [-10.81, 0.25, 29.66], [-4.95, 4.91, 29.52]], "relaxed_positions_A": [[-7.66, 6.39, 7.54], [-7.66, 2.84, 7.55], [-8.48, 4.25, 7.58], [-6.85, 4.25, 7.58], [-7.66, 1.24, 8.04], [-5.48, 5.04, 8.01], [-4.64, 0.55, 8.8], [-6.3, 0.55, 8.8], [-5.47, 6.38, 9.09], [-5.47, 2.72, 8.76], [-7.66, 4.65, 9.85], [-7.66, 1.08, 9.86], [-8.5, 6.91, 10.17], [-6.82, 6.91, 10.17], [-7.66, 2.53, 10.73], [-5.47, 6.22, 10.94], [-4.64, 3.22, 11.45], [-6.31, 3.23, 11.45], [-5.47, 4.79, 11.91], [-5.47, 1.03, 11.95], [-7.66, 6.37, 12.44], [-7.66, 2.6, 12.48], [-8.5, 4.16, 12.93], [-6.82, 4.16, 12.93], [-7.66, 1.13, 13.4], [-5.47, 4.82, 13.73], [-4.63, 0.46, 14.2], [-6.31, 0.46, 14.2], [-5.47, 6.3, 14.65], [-5.47, 2.67, 14.69], [-7.66, 4.72, 15.18], [-7.66, 1.09, 15.22], [-8.5, 6.93, 15.66], [-6.82, 6.93, 15.66], [-7.66, 2.57, 16.14], [-5.47, 6.27, 16.46], [-4.63, 3.23, 16.94], [-6.31, 3.23, 16.94], [-5.47, 4.79, 17.38], [-5.47, 1.03, 17.42], [-7.66, 6.37, 17.91], [-7.66, 2.6, 17.95], [-8.5, 4.16, 18.4], [-6.82, 4.16, 18.4], [-7.66, 1.13, 18.87], [-5.47, 4.82, 19.19], [-4.63, 0.46, 19.67], [-6.31, 0.46, 19.67], [-5.47, 6.3, 20.11], [-5.47, 2.67, 20.16], [-7.66, 4.72, 20.64], [-7.66, 1.09, 20.69], [-8.5, 6.93, 21.13], [-6.82, 6.93, 21.13], [-7.66, 2.57, 21.61], [-5.47, 6.27, 21.93], [-4.63, 3.23, 22.4], [-6.31, 3.23, 22.4], [-5.47, 4.79, 22.85], [-5.47, 1.03, 22.89], [-7.7, 6.37, 23.5], [-7.65, 2.63, 23.43], [-8.5, 4.18, 23.86], [-6.83, 4.2, 23.85], [-7.65, 1.19, 24.38], [-5.46, 4.85, 24.63], [-4.62, 0.48, 25.17], [-6.31, 0.45, 25.14], [-5.46, 6.3, 25.52], [-5.68, 2.7, 25.39], [-7.77, 4.69, 26.54], [-7.63, 1.04, 26.23], [-8.5, 6.89, 26.53], [-6.84, 6.83, 26.5], [-7.61, 2.4, 27.32], [-5.49, 6.19, 27.31], [-4.69, 3.02, 27.58], [-6.24, 3.25, 27.76], [-5.57, 4.75, 28.18], [-5.63, 1.0, 27.91], [-3.28, 6.39, 7.54], [-3.29, 2.84, 7.55], [-4.1, 4.25, 7.58], [-2.47, 4.25, 7.58], [-3.28, 1.24, 8.04], [-1.1, 5.04, 8.01], [-0.26, 0.55, 8.8], [-1.93, 0.55, 8.8], [-1.1, 6.38, 9.09], [-1.1, 2.72, 8.76], [-3.28, 4.65, 9.85], [-3.28, 1.08, 9.86], [-4.12, 6.91, 10.17], [-2.44, 6.91, 10.17], [-3.28, 2.53, 10.73], [-1.1, 6.22, 10.94], [-0.26, 3.22, 11.45], [-1.93, 3.23, 11.45], [-1.09, 4.79, 11.91], [-1.09, 1.03, 11.95], [-3.28, 6.37, 12.44], [-3.28, 2.6, 12.48], [-4.12, 4.16, 12.93], [-2.44, 4.16, 12.93], [-3.28, 1.13, 13.4], [-1.09, 4.82, 13.73], [-0.25, 0.46, 14.2], [-1.93, 0.46, 14.2], [-1.09, 6.3, 14.65], [-1.09, 2.67, 14.69], [-3.28, 4.72, 15.18], [-3.28, 1.09, 15.22], [-4.12, 6.93, 15.66], [-2.44, 6.93, 15.66], [-3.28, 2.57, 16.14], [-1.09, 6.27, 16.46], [-0.25, 3.23, 16.94], [-1.93, 3.23, 16.94], [-1.09, 4.79, 17.38], [-1.09, 1.03, 17.42], [-3.28, 6.37, 17.91], [-3.28, 2.6, 17.95], [-4.12, 4.16, 18.4], [-2.44, 4.16, 18.4], [-3.28, 1.13, 18.87], [-1.09, 4.82, 19.19], [-0.25, 0.46, 19.67], [-1.93, 0.46, 19.67], [-1.09, 6.3, 20.11], [-1.09, 2.67, 20.16], [-3.28, 4.72, 20.64], [-3.28, 1.09, 20.69], [-4.12, 6.93, 21.13], [-2.44, 6.93, 21.13], [-3.28, 2.57, 21.61], [-1.09, 6.27, 21.93], [-0.25, 3.23, 22.4], [-1.93, 3.23, 22.4], [-1.09, 4.79, 22.85], [-1.09, 1.03, 22.89], [-3.27, 6.36, 23.47], [-3.28, 2.61, 23.43], [-4.12, 4.16, 23.86], [-2.45, 4.16, 23.86], [-3.28, 1.17, 24.39], [-1.11, 4.84, 24.63], [-0.25, 0.47, 25.17], [-1.93, 0.5, 25.18], [-1.12, 6.3, 25.54], [-0.8, 2.75, 25.59], [-3.22, 4.63, 26.29], [-3.27, 1.05, 26.23], [-4.11, 6.86, 26.58], [-2.44, 6.89, 26.59], [-3.3, 2.36, 27.38], [-1.09, 6.17, 27.34], [-0.32, 3.16, 27.91], [-1.96, 3.16, 28.02], [-1.18, 4.57, 27.98], [-0.84, 0.93, 28.21], [-12.03, 6.39, 7.54], [-12.04, 2.84, 7.55], [-12.85, 4.25, 7.58], [-11.23, 4.25, 7.58], [-12.04, 1.24, 8.04], [-9.85, 5.04, 8.01], [-9.02, 0.55, 8.8], [-10.68, 0.55, 8.8], [-9.85, 6.38, 9.09], [-9.85, 2.72, 8.76], [-12.04, 4.65, 9.85], [-12.04, 1.08, 9.86], [-12.88, 6.91, 10.17], [-11.2, 6.91, 10.17], [-12.04, 2.53, 10.73], [-9.85, 6.22, 10.94], [-9.02, 3.22, 11.45], [-10.68, 3.23, 11.45], [-9.85, 4.79, 11.91], [-9.85, 1.03, 11.95], [-12.04, 6.37, 12.44], [-12.04, 2.6, 12.48], [-12.88, 4.16, 12.93], [-11.2, 4.16, 12.93], [-12.04, 1.13, 13.4], [-9.85, 4.82, 13.73], [-9.01, 0.46, 14.2], [-10.69, 0.46, 14.2], [-9.85, 6.3, 14.65], [-9.85, 2.67, 14.69], [-12.04, 4.72, 15.18], [-12.04, 1.09, 15.22], [-12.88, 6.93, 15.66], [-11.2, 6.93, 15.66], [-12.04, 2.57, 16.14], [-9.85, 6.27, 16.46], [-9.01, 3.23, 16.94], [-10.69, 3.23, 16.94], [-9.85, 4.79, 17.38], [-9.85, 1.03, 17.42], [-12.04, 6.37, 17.91], [-12.04, 2.6, 17.95], [-12.88, 4.16, 18.4], [-11.2, 4.16, 18.4], [-12.04, 1.13, 18.87], [-9.85, 4.82, 19.19], [-9.01, 0.46, 19.67], [-10.69, 0.46, 19.67], [-9.85, 6.3, 20.11], [-9.85, 2.67, 20.16], [-12.04, 4.72, 20.64], [-12.04, 1.09, 20.69], [-12.88, 6.93, 21.13], [-11.2, 6.93, 21.13], [-12.04, 2.57, 21.61], [-9.85, 6.27, 21.93], [-9.01, 3.23, 22.4], [-10.69, 3.23, 22.4], [-9.85, 4.79, 22.85], [-9.85, 1.03, 22.89], [-12.03, 6.34, 23.56], [-12.04, 2.63, 23.44], [-12.88, 4.18, 23.86], [-11.2, 4.19, 23.85], [-12.05, 1.18, 24.39], [-9.84, 4.87, 24.6], [-9.0, 0.53, 25.17], [-10.69, 0.5, 25.16], [-9.83, 6.33, 25.46], [-10.12, 2.78, 25.54], [-12.06, 4.95, 27.53], [-12.05, 1.05, 26.24], [-12.87, 6.85, 26.53], [-11.2, 6.84, 26.49], [-12.08, 2.42, 27.35], [-9.85, 6.15, 27.25], [-9.03, 3.12, 27.79], [-10.66, 3.14, 27.85], [-9.82, 4.53, 27.78], [-10.07, 0.94, 28.02], [-5.88, 1.32, 48.42], [-12.44, 3.15, 48.41], [-1.18, 2.0, 47.4], [-7.74, 2.48, 47.41], [-5.03, 0.75, 47.23], [-11.59, 3.73, 47.23], [-11.65, 5.39, 47.02], [-5.09, 6.48, 47.02], [-7.12, 4.65, 46.8], [-0.55, 7.22, 46.8], [-3.48, 1.11, 46.92], [-10.05, 3.37, 46.92], [-9.27, 5.78, 45.93], [-2.7, 6.1, 45.93], [-12.51, 6.44, 46.07], [-5.94, 5.43, 46.07], [-12.42, 3.13, 45.85], [-5.86, 1.35, 45.85], [-1.83, 3.45, 45.32], [-8.4, 1.03, 45.32], [-11.4, 7.22, 45.21], [-4.84, 4.65, 45.2], [-6.78, 6.41, 44.97], [-0.21, 5.47, 44.97], [-0.36, 3.82, 44.78], [-6.93, 0.66, 44.79], [-3.98, 2.42, 44.54], [-10.54, 2.05, 44.54], [-9.77, 4.72, 43.87], [-3.19, 7.18, 43.89], [-12.94, 3.49, 43.33], [-6.38, 1.0, 43.34], [-5.42, 5.84, 42.79], [-11.97, 6.03, 42.78], [-9.04, 4.37, 42.5], [-2.48, 0.11, 42.51], [-2.59, 1.77, 42.31], [-9.17, 2.71, 42.32], [-11.09, 0.92, 42.18], [-4.52, 3.57, 42.17], [-7.54, 4.74, 42.13], [-0.99, 7.08, 42.13], [-0.15, 2.24, 41.29], [-6.71, 2.24, 41.29], [-3.43, 2.81, 41.29], [-10.0, 1.67, 41.29], [-3.44, 6.84, 41.3], [-9.98, 5.03, 41.28], [-5.89, 7.13, 40.45], [-12.44, 4.79, 40.45], [-2.34, 3.56, 40.4], [-8.9, 0.91, 40.42], [-10.83, 2.71, 40.28], [-4.25, 1.77, 40.27], [-4.38, 0.11, 40.08], [-10.95, 4.37, 40.08], [-8.0, 6.03, 39.8], [-1.45, 5.83, 39.8], [-0.56, 1.05, 39.18], [-7.11, 3.48, 39.2], [-3.64, 7.13, 38.72], [-10.23, 4.7, 38.69], [-9.33, 2.14, 38.1], [-2.75, 2.34, 38.09], [-12.95, 0.67, 37.81], [-6.39, 3.8, 37.82], [-6.5, 5.47, 37.62], [-13.08, 6.4, 37.63], [-1.87, 4.61, 37.49], [-8.43, 7.27, 37.48], [-11.45, 1.04, 37.44], [-4.9, 3.38, 37.44], [-4.06, 5.93, 36.6], [-10.62, 5.94, 36.6], [-7.34, 6.5, 36.6], [-0.78, 5.37, 36.6], [-7.35, 3.15, 36.61], [-0.76, 1.33, 36.59], [-9.8, 3.44, 35.75], [-3.22, 1.1, 35.76], [-6.25, 7.25, 35.71], [-12.81, 4.61, 35.73], [-1.61, 6.4, 35.59], [-8.16, 5.47, 35.58], [-8.29, 3.81, 35.39], [-1.72, 0.67, 35.39], [-11.92, 2.34, 35.15], [-5.33, 2.15, 35.09], [-4.27, 4.68, 34.52], [-11.04, 7.05, 34.47], [-7.54, 3.44, 34.03], [-1.03, 1.0, 33.98], [-0.15, 5.79, 33.49], [-6.78, 6.08, 33.36], [-3.7, 4.33, 33.08], [-10.47, 0.11, 33.05], [-10.5, 1.78, 33.02], [-3.86, 2.67, 32.9], [-5.82, 0.89, 32.77], [-12.39, 3.63, 33.0], [-2.22, 4.69, 32.54], [-9.01, 7.1, 32.5], [-8.07, 2.33, 31.97], [-1.43, 2.25, 31.89], [-11.26, 2.96, 32.09], [-4.69, 1.61, 31.88], [-11.7, 7.05, 31.98], [-4.77, 4.98, 32.0], [-0.47, 0.22, 30.13], [-7.21, 4.7, 31.15], [-10.06, 3.79, 31.49], [-3.56, 0.8, 31.11], [-5.58, 2.66, 30.92], [-12.14, 2.09, 31.0], [-12.07, 0.5, 30.58], [-5.71, 4.29, 30.83], [-2.83, 6.17, 29.94], [-9.3, 5.67, 30.31], [-10.79, 0.22, 29.68], [-4.99, 4.91, 29.51]], "largest_force_eV_per_A": 0.074}, "notes_on_the_results": {"warnings": ["The slab of MgB₄ carries a field, by which its levels are put 0.16 eV higher at the interface than in its middle. The values are less sure for that.", "Alone, the slab of MgB₄ has states deep in its gap, as a face that isn't fully reconstructed does. Its bare levels, the dipole and the work may therefore be far from a real surface's, and so may the line-up where the crystals hardly bond.", "The joined cell has next to no gap in r²SCAN, so the offsets depend on how the states there are filled.", "The joined cell has rearranged, moving an atom of Mg in MgB₄ by 1.4 Å, and another search could end elsewhere.", "Alone, the slab of MgB₄ has rearranged, moving an atom of Mg by 1.4 Å. Its bare levels are that slab's, and the work is measured against it."], "why_null": "Values of bare_ionisation_energy_eV and bare_electron_affinity_eV that aren't known to be sound are left out."}, "run_times": ["structure search with the learned potential PET-MAD and D3 (360 atoms): 1,100 s on 16 vCPUs (Intel Xeon).", "r²SCAN+rVV10 potentials and edges of a bulk crystal in our DFT code, 2 runs (20 to 30 atoms): 4 to 16 s each on 16 vCPUs (AMD EPYC).", "HSE06 band edges of a bulk crystal in our DFT code (20 atoms): 6 s on 16 vCPUs (AMD EPYC).", "HSE06 band edges of a bulk crystal in our DFT code (30 atoms): 9 s on 60 vCPUs (AMD EPYC).", "r²SCAN+rVV10 relaxation of a slab in our DFT code, 3 runs (120 to 360 atoms): 162 to 3,061 s each on 16 vCPUs (Intel Xeon).", "r²SCAN+rVV10 single point of a slab in our DFT code, 3 runs (120 to 360 atoms): 136 to 714 s each on 16 vCPUs (AMD EPYC, Intel Xeon).", "HSE06 band edges of MgB₄, at listed points and over the zone, in our DFT code (20 atoms): 13 s on 16 vCPUs (AMD EPYC).", "HSE06 band edges of SrSiO₃, at listed points and over the zone, in our DFT code (30 atoms): 30 s on 16 vCPUs (AMD EPYC)."]}